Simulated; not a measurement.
{"formula": "Ba3Sr2Ti5O15", "space_group": "C2/m", "property": "relaxed structure and ground state", "method": {"name": "B3LYP", "program": "dft", "in_general": "The crystal is relaxed with density functional theory in a plane-wave PAW code, using B3LYP, a hybrid functional that was fitted to molecules, with a fifth of exact exchange, with spin. DFT starts from a learned potential's guess (PET-MAD or PET-OMat) where that lies near the starting structure, and from the starting structure too where the guess goes far. A few collinear magnetic orders are tried wherever a moment survives, and the relaxation keeps the starting symmetry unless such an order lowers it. All this is at 0 K, for perfectly ordered crystals, without zero-point energy, spin–orbit coupling, a Hubbard U or long-range dispersion forces. Here r²SCAN relaxes each crystal first and searches its magnetic orders. B3LYP then relaxes it again on a coarser k-mesh, and its energy is corrected to the usual mesh by the change that r²SCAN shows between the two. In HSE06, where we tested it, that leaves an error of about 2 meV per atom in an insulator, and up to 20 in a metal. Where both functionals give a crystal no moments and a gap of over 0.15 eV, and r²SCAN shows that the coarser mesh displaces its structure, that is corrected in the same way.", "caveats": ["The real crystal has Ba and Sr at random. This is an ordered model of it, in a supercell of five formula units, which isn't cubic."]}, "structure": {"cell": {"a": 16.886, "b": 5.634, "c": 6.901, "beta": 105.8}, "sites": [["Ba", "2a", 0, 0, 0], ["Ba", "4i", 0.4002, 0, 0.6017], ["Sr", "4i", 0.1995, 0, 0.8005], ["Ti", "2c", 0, 0, 0.5], ["Ti", "4i", 0.2012, 0, 0.2999], ["Ti", "4i", 0.3976, 0, 0.0995], ["O", "2b", 0, 0.5, 0], ["O", "4f", 0.25, 0.25, 0.5], ["O", "4i", 0.1006, 0, 0.3991], ["O", "4i", 0.2994, 0, 0.1993], ["O", "8j", 0.0523, 0.2475, 0.7001], ["O", "8j", 0.1533, 0.2505, 0.097]], "relaxed_in": "B3LYP", "starting_structure": "a guess, made by putting Sr on some of the Ba sites of a supercell of BaTiO3", "before_relaxation": {"space_group": "C2/m", "cell": {"a": 16.793, "b": 5.598, "c": 6.856, "beta": 105.79}, "sites": [["Ba", "2a", 0, 0, 0], ["Ba", "4i", 0.4, 0, 0.6], ["Sr", "4i", 0.2, 0, 0.8], ["Ti", "2c", 0, 0, 0.5], ["Ti", "4i", 0.2, 0, 0.3], ["Ti", "4i", 0.4, 0, 0.1], ["O", "2b", 0, 0.5, 0], ["O", "4f", 0.25, 0.25, 0.5], ["O", "4i", 0.1, 0, 0.4], ["O", "4i", 0.3, 0, 0.2], ["O", "8j", 0.05, 0.25, 0.7], ["O", "8j", 0.15, 0.25, 0.1]]}}, "values": {"volume_Å3_per_atom": 12.64, "density_g_per_cm3": 5.61, "band_gap_eV": 3.53, "least_direct_gap_eV": 3.65, "magnetic_order": "none"}, "notes_on_the_results": {"notes": ["Relaxed Ba₃Sr₂Ti₅O₁₅: space group C2/m, 25 atoms in the primitive cell, 12.64 Å³ per atom, 5.61 g/cm³", "Neighbours: Ba1 and Ba2 have 12 O at 2.81 to 2.86 Å [BaO₁₂ cuboctahedron]. Sr has 12 O (6 at 2.77, 1 at 2.81 and 5 at 2.82 Å) [SrO₁₂ cuboctahedron]. Ti1, Ti2 and Ti3 have 6 O at 1.96 to 2.03 Å [TiO₆ octahedron]. O1 has 2 Ti at 2.03 Å (180° apart) and 4 Ba (2 at 2.81 and 2 at 2.82 Å). O2 and O6 have 2 Ti at 1.98 to 2.00 Å (178 to 180° apart), 2 Ba at 2.82 to 2.86 Å and 2 Sr at 2.77 to 2.82 Å. O3 and O5 have 2 Ti at 1.99 to 2.00 Å (179 to 180° apart), 3 Ba at 2.81 to 2.85 Å and 1 Sr at 2.77 to 2.82 Å. O4 has 2 Ti at 1.96 Å (180° apart), 3 Sr (1 at 2.81 and 2 at 2.82 Å) and 1 Ba at 2.83 Å. The shortest Sr–Ti distance is 3.42 Å, Ba–Ti 3.44 Å, Ti–Ti 3.92 Å, Ba–Sr 3.97 Å, Ba–Ba 3.98 Å and Sr–Sr 3.98 Å.", "Formation energy: −3.380 eV per atom, from bcc Ba (space group Im-3m), fcc Sr (space group Fm-3m), hcp Ti (space group P6_3/mmc) and O₂ molecules.", "Magnetism: no moments.", "r²SCAN had relaxed the crystal to 12.42 Å³ per atom.", "Band gap (B3LYP): 3.53 eV, indirect, from the zone-boundary point k = (1, 0, −0.5) to Γ. The least direct gap is 3.65 eV, at a point near k = (0.1, 0.06, 0.11). On this structure r²SCAN's gap is 2.16 eV, and its least direct gap is 2.27 eV. Here k is in the reciprocal axes of the conventional cell."]}, "run_times": {"this_calculation": ["The learned potential PET-MAD, first guess at the structure, which DFT may not use (25 atoms): 16 s on 4 vCPUs (AMD EPYC).", "r²SCAN single point, 3 runs (25 atoms): from 6 s (36 k-points, spin-polarised) to 20 s (144 k-points) on 16 vCPUs (AMD EPYC), summing to 40 s.", "r²SCAN single point (25 atoms, 20 k-points): 10 s on 4 vCPUs (Intel Xeon).", "r²SCAN relaxation (25 atoms, 36 k-points, 4 steps): 9 s on 16 vCPUs (AMD EPYC).", "B3LYP relaxation (25 atoms, 20 k-points, 5 steps): 72 s on 16 vCPUs (Intel Xeon).", "r²SCAN single point with band energies, 3 runs (25 atoms, 36 k-points): from 6 s (bands at 35 k-points) to 21 s (bands at 86 k-points) on 16 vCPUs (AMD EPYC), summing to 42 s.", "r²SCAN single point with band energies (25 atoms, 36 k-points, bands at 10 k-points): 20 s on 4 vCPUs (Intel Xeon).", "B3LYP single point with band energies (25 atoms, 36 k-points, bands at 10 k-points): 44 s on 16 vCPUs (AMD EPYC).", "Together these used 58 vCPU-minutes."]}}